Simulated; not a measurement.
{"material": "amorphous Si₆₄Al₃₁Sc₅ oxide", "family": "silicate, aluminate and oxynitride glasses", "design": {"Al": 31, "Mg": 0, "Sr": 0, "La": 0, "Y": 0, "Sc": 5, "Ta": 0, "Ti": 0, "nitrogen": 0}, "nominal_atomic_percent": {"Si": 22.7, "Al": 10.99, "Sc": 1.77, "O": 64.54}, "method": "One small cell of this glass, which a learned potential quenched from the melt. r²SCAN in the DFT code relaxed the atoms without spin, in a cell whose volume the potential had set, and HSE06 was run on the result. A gap lies between a cell's highest filled and lowest empty levels at Γ, so tail and defect states count. The formation energy is from the elements' crystals and O₂ and N₂ molecules, with no correction. The quench is many orders of magnitude faster than any real melt's, and the glass has no hydrogen or pores, so a deposited film may be denser or lighter. This composition may crystallise or unmix when it is really melted.", "check_against_measurements": "None of these values has been checked against measurements.", "atoms_in_the_cell": {"Al": 9, "O": 51, "Sc": 1, "Si": 18}, "shows_crystalline_order": false, "formation_energy_ev_per_atom": -2.985, "r2scan_gap_ev": 3.939, "hse06_gap_ev": 5.361, "relaxation": {"converged": true, "steps": 5, "energy_change_ev": -0.078, "largest_force_left_ev_per_angstrom": 0.052}, "structure_from_the_learned_potential": {"cubic_cell_side_angstrom": 10.358, "positions_angstrom": {"Al": [[0.469, 1.09, 10.275], [9.003, 8.397, 5.494], [3.132, 10.176, 9.905], [5.019, 4.785, 8.618], [4.656, 0.86, 2.29], [3.2, 6.412, 4.228], [2.914, 6.317, 7.357], [6.28, 7.244, 4.309], [4.275, 4.071, 2.807]], "O": [[8.975, 9.784, 6.564], [8.677, 0.468, 3.479], [0.032, 1.749, 6.468], [2.037, 8.078, 3.842], [0.164, 4.321, 5.769], [2.987, 8.036, 7.276], [1.041, 0.149, 3.532], [4.358, 6.398, 9.023], [9.751, 8.523, 3.944], [9.806, 6.94, 6.121], [3.329, 0.108, 8.209], [10.322, 2.468, 3.895], [1.303, 9.806, 0.004], [4.212, 3.365, 9.213], [4.671, 2.429, 2.901], [4.325, 4.767, 4.473], [5.854, 3.319, 6.117], [9.449, 5.101, 9.079], [6.739, 4.805, 8.73], [7.134, 6.868, 2.804], [7.266, 8.786, 4.697], [5.989, 7.25, 0.578], [3.55, 10.094, 2.952], [9.584, 0.917, 8.826], [4.577, 7.444, 4.223], [3.114, 3.793, 1.114], [10.166, 1.338, 1.476], [4.352, 5.184, 6.981], [8.184, 2.908, 9.798], [1.827, 2.086, 9.832], [1.656, 5.565, 8.301], [3.253, 6.632, 0.88], [7.334, 1.651, 7.564], [0.682, 7.793, 1.705], [6.3, 10.289, 2.559], [1.026, 5.238, 0.505], [1.008, 9.833, 7.461], [4.199, 8.886, 10.331], [0.317, 7.43, 9.54], [8.306, 2.965, 5.488], [0.339, 6.098, 3.795], [9.082, 9.075, 0.531], [6.621, 0.968, 5.082], [2.1, 6.083, 5.671], [7.808, 5.267, 0.735], [3.911, 1.186, 0.548], [5.43, 4.993, 1.871], [6.502, 5.929, 5.481], [2.771, 10.029, 5.529], [2.67, 5.304, 2.885], [7.145, 0.421, 9.93]], "Sc": [[7.169, 9.295, 0.802]], "Si": [[2.405, 9.731, 3.98], [4.413, 7.31, 10.35], [7.939, 1.494, 9.055], [0.222, 8.523, 0.346], [0.511, 7.63, 3.282], [3.284, 2.633, 10.283], [7.218, 10.311, 3.967], [2.416, 5.314, 1.285], [8.029, 4.538, 9.642], [10.145, 1.084, 3.054], [10.068, 0.364, 7.245], [2.591, 9.568, 7.097], [6.617, 6.003, 1.564], [7.015, 2.207, 6.066], [0.518, 5.813, 9.39], [5.366, 4.82, 5.719], [0.449, 5.87, 5.431], [9.911, 2.89, 5.401]]}}, "structure_relaxed_by_dft": {"cubic_cell_side_angstrom": 10.358, "positions_angstrom": {"Al": [[0.46, 1.087, 10.286], [8.999, 8.399, 5.493], [3.144, 10.172, 9.905], [5.032, 4.764, 8.603], [4.649, 0.876, 2.321], [3.208, 6.427, 4.216], [2.928, 6.319, 7.366], [6.267, 7.248, 4.286], [4.301, 4.077, 2.805]], "O": [[8.975, 9.793, 6.553], [8.669, 0.475, 3.511], [0.023, 1.754, 6.474], [2.014, 8.088, 3.856], [0.149, 4.328, 5.771], [2.968, 8.039, 7.299], [1.036, 0.144, 3.55], [4.375, 6.378, 9.009], [9.723, 8.515, 3.933], [9.819, 6.951, 6.12], [3.34, 0.116, 8.219], [10.329, 2.463, 3.903], [1.277, 9.8, 10.355], [4.217, 3.347, 9.21], [4.725, 2.437, 2.929], [4.332, 4.788, 4.458], [5.849, 3.323, 6.104], [9.457, 5.082, 9.074], [6.749, 4.783, 8.74], [7.14, 6.912, 2.782], [7.266, 8.782, 4.704], [6.009, 7.262, 0.55], [3.545, 10.104, 2.969], [9.566, 0.9, 8.839], [4.573, 7.466, 4.199], [3.126, 3.788, 1.115], [10.16, 1.319, 1.491], [4.373, 5.189, 6.969], [8.193, 2.898, 9.815], [1.809, 2.089, 9.836], [1.667, 5.556, 8.307], [3.262, 6.624, 0.855], [7.331, 1.668, 7.57], [0.671, 7.791, 1.706], [6.298, 10.272, 2.561], [1.028, 5.237, 0.502], [1.009, 9.839, 7.467], [4.203, 8.875, 10.315], [0.308, 7.419, 9.53], [8.299, 2.955, 5.475], [0.337, 6.109, 3.798], [9.051, 9.033, 0.533], [6.598, 0.968, 5.083], [2.105, 6.092, 5.671], [7.824, 5.282, 0.737], [3.892, 1.184, 0.564], [5.446, 5.01, 1.863], [6.51, 5.921, 5.437], [2.774, 10.031, 5.547], [2.69, 5.316, 2.869], [7.121, 0.428, 9.938]], "Sc": [[7.157, 9.288, 0.798]], "Si": [[2.406, 9.732, 4.0], [4.43, 7.298, 10.33], [7.931, 1.496, 9.058], [0.207, 8.508, 0.343], [0.498, 7.64, 3.291], [3.273, 2.634, 10.278], [7.211, 10.31, 3.981], [2.429, 5.307, 1.273], [8.038, 4.535, 9.659], [10.143, 1.071, 3.079], [10.072, 0.366, 7.241], [2.594, 9.575, 7.11], [6.629, 6.019, 1.557], [7.005, 2.208, 6.06], [0.523, 5.803, 9.387], [5.37, 4.823, 5.695], [0.452, 5.874, 5.426], [9.904, 2.889, 5.401]]}}, "run_times": ["a learned potential's quench at 7 K/ps in LAMMPS, 4 melts to a run, 4 runs (398 to 403 atoms): 2,822 to 2,978 s each on 4 vCPUs (AMD EPYC).", "a learned potential's quench of 6 small cells in LAMMPS (79 atoms): 328 s on 4 vCPUs (AMD EPYC).", "r²SCAN relaxation, 6 runs (79 atoms): 25 to 68 s each on 16 vCPUs (Intel Xeon).", "r²SCAN single point, 6 runs (79 atoms): 7 to 12 s each on 16 vCPUs (Intel Xeon).", "HSE06 single point, 6 runs (79 atoms): 14 to 28 s each on 16 vCPUs (Intel Xeon)."]}